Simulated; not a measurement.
{"series": "Adsorption of the hydrides of Si, P, S and Cl on fluorinated bixbyite In₂O₃(111), with 3.4 bridging F per nm², beyond DFT", "what_changes": "the element", "about": "These values are gathered from the members' own records, and the series may have further members that aren't given here. A pair of members is compared in the methods that have both. The methods disagree on it if two put it in opposite orders, each by more than any stated margin, and it's otherwise too close to tell if one is within that margin. Signs are counted likewise. A percentage is null where the mean size is within the margin. Agreement between methods doesn't show that they're right.", "quantities": [{"quantity": "adsorption energy, in eV", "methods_and_checks": ["Plane-wave PAW DFT, with one adsorbate in a periodic slab's cell. A learned potential proposed the poses, r²SCAN+rVV10 relaxed the best, and the other functionals took its lowest structure, which they relaxed again on metals and left as it was elsewhere, so another form may be lower in them. Each value is for the lowest structure found in which the adsorbate stays whole, counted from the clean slab and the free adsorbate, and is negative for binding. A member that reacted in every start, or in effect in its lowest structure, is missing. Reactions weren't searched for and no barrier was calculated, so a member with no remark on a lower product may be only metastable too. Members can also differ in their cell, as each one's coverage shows, and unlike surfaces in their slab's thickness and in how fully they're ended. The methods beyond DFT are single points on r²SCAN+rVV10's structures. The RPA takes the whole slab and PBEsol's orbitals, and rSE adds renormalised single excitations. A CCSD(T)-corrected value is RPA+rSE's on the slab, or failing that r²SCAN+rVV10's, plus CCSD(T)'s difference from it on a capped cluster."], "members": [{"member": "H2S", "note": "0.6 per nm²; S bonded to the surface's In at 2.73 Å, hydrogen-bonded; the search also met a lower product of a reaction, at -1.08 eV in r²SCAN+rVV10; in r²SCAN+rVV10 its class is unchecked against measurements; in RPA+rSE its class is unchecked against measurements", "RPA+rSE": -0.76, "RPA": -0.66, "r²SCAN+rVV10": -0.88, "rev-vdW-DF2": -0.77, "RPBE-D3": -0.69, "HSE06-D3": -0.92, "ωB97M-V": -0.79}, {"member": "HCl", "note": "0.6 per nm²; Cl partly bonded to the surface's In at 3.08 Å; the search also met a lower product of a reaction, at -1.78 eV in r²SCAN+rVV10; in r²SCAN+rVV10 its class is unchecked against measurements; in RPA+rSE its class is unchecked against measurements", "RPA+rSE": -0.21, "RPA": -0.12, "r²SCAN+rVV10": -0.25, "rev-vdW-DF2": -0.17, "RPBE-D3": -0.1, "HSE06-D3": -0.22, "ωB97M-V": -0.23}], "agreement": {"margin": 0.05, "all methods": {"on_each_member's_sign": {"agree": 2, "disagree": 0}, "on_each_pair's_order": {"agree": 1, "disagree": 0}}, "RPA against RPA+rSE": {"on_each_member's_sign": {"agree": 2, "disagree": 0}, "on_each_pair's_order": {"agree": 1, "disagree": 0}, "mean_difference": 0.095, "mean_absolute_difference_as_percent_of_the_mean_size": 19.6, "mean_absolute_difference_in_changes_between_members_as_percent_of_their_mean_size": 1.8}, "r²SCAN+rVV10 against RPA+rSE": {"on_each_member's_sign": {"agree": 2, "disagree": 0}, "on_each_pair's_order": {"agree": 1, "disagree": 0}, "mean_difference": -0.08, "mean_absolute_difference_as_percent_of_the_mean_size": 16.5, "mean_absolute_difference_in_changes_between_members_as_percent_of_their_mean_size": 14.5}, "rev-vdW-DF2 against RPA+rSE": {"on_each_member's_sign": {"agree": 2, "disagree": 0}, "on_each_pair's_order": {"agree": 1, "disagree": 0}, "mean_difference": 0.015, "mean_absolute_difference_as_percent_of_the_mean_size": 5.2, "mean_absolute_difference_in_changes_between_members_as_percent_of_their_mean_size": 9.1}, "RPBE-D3 against RPA+rSE": {"on_each_member's_sign": {"agree": 2, "disagree": 0}, "on_each_pair's_order": {"agree": 1, "disagree": 0}, "mean_difference": 0.09, "mean_absolute_difference_as_percent_of_the_mean_size": 18.6, "mean_absolute_difference_in_changes_between_members_as_percent_of_their_mean_size": 7.3}, "HSE06-D3 against RPA+rSE": {"on_each_member's_sign": {"agree": 2, "disagree": 0}, "on_each_pair's_order": {"agree": 1, "disagree": 0}, "mean_difference": -0.085, "mean_absolute_difference_as_percent_of_the_mean_size": 17.5, "mean_absolute_difference_in_changes_between_members_as_percent_of_their_mean_size": 27.3}, "ωB97M-V against RPA+rSE": {"on_each_member's_sign": {"agree": 2, "disagree": 0}, "on_each_pair's_order": {"agree": 1, "disagree": 0}, "mean_difference": -0.025, "mean_absolute_difference_as_percent_of_the_mean_size": 5.2, "mean_absolute_difference_in_changes_between_members_as_percent_of_their_mean_size": 1.8}}}]}